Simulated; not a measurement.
{"formula": "Sr2Pd3Bi3", "space_group": "Immm", "property": "Bader charges", "method": {"name": "r²SCAN+rVV10, with Bader's analysis of the density", "program": "our DFT code", "known_error": "In our tests on over 100 crystals, our DFT code's and VASP's mean charges of an element differed by 0.01 e in the median, and by about 0.3 e at most, in perchlorates, where our DFT code's match a calculation with all the electrons."}, "notes": ["Sites are numbered by element in the order of the structure's list, and are given only where an element's atoms differ by 0.05 e or more.", "A Bader charge is not an oxidation state: in a salt it's usually smaller, and in an alloy it also counts how the atoms share the space.", "Our own script averages the atoms' charges, and gives any maximum of the density on a bond between two like atoms of a non-metal or metalloid to those atoms.", "Electrons between the atoms, as in an electride, count as an atom's unless the density has a maximum there.", "The values leave out spin–orbit coupling."], "values": {"mean_charges_e": {"Sr": 1.43, "Pd": -0.63, "Bi": -0.33}, "charges_of_unlike_sites_e": {"Pd1": -0.52, "Pd2": -0.53, "Pd3": -0.81, "Pd4": -0.55, "Bi1": -0.11, "Bi2": -0.66, "Bi3": -0.22}, "mean_basin_volumes_Å3": {"Sr": 20.7, "Pd": 25.2, "Bi": 32.0}}, "structure": {"cell": {"a": 4.569, "b": 4.776, "c": 39.057}, "sites": [["Sr", "4i", 0, 0, 0.1756], ["Sr", "4j", 0.5, 0, 0.4326], ["Pd", "2a", 0, 0, 0], ["Pd", "2c", 0.5, 0.5, 0], ["Pd", "4j", 0.5, 0, 0.1091], ["Pd", "4j", 0.5, 0, 0.2472], ["Bi", "4i", 0, 0, 0.2854], ["Bi", "4i", 0, 0, 0.3632], ["Bi", "4j", 0.5, 0, 0.0406]], "relaxed_in": "r²SCAN+rVV10", "starting_structure": "a guess, made by putting other elements into another crystal's structure, and relaxing or resizing it with learned potentials"}, "ground_state": {"method": "r²SCAN+rVV10", "program": "our DFT code", "energy_above_hull_meV_per_atom": 50, "magnetic_order": "none"}, "run_times": {"this_property": ["Our DFT code, r²SCAN+rVV10 single point with Bader charges (16 atoms, 256 k-points): 53 s on 16 vCPUs (Intel Xeon)."]}}